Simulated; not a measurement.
{"formula": "Ra3SeS2", "space_group": "P-3m1", "property": "effective masses", "method": {"name": "r²SCAN+rVV10 without spin–orbit coupling or phonons, as the bare bands' conductivity masses, averaged over each edge's carriers at 300 K", "program": "The DFT code and BoltzTraP2 26.3.1", "known_error": "In our tests against HSE06 with spin–orbit coupling, r²SCAN's mean masses were 8% off for the electrons of 12 semiconductors and 13% off for the holes of nine, which were mostly too light."}, "notes": ["A carrier's mass is the harmonic mean over directions.", "The distance to the next band is the least at one k-point, among the states within 0.1 eV of the edge.", "Spin–orbit coupling on its heavy atoms can change the masses markedly.", "Spin–orbit coupling splits a degenerate valence top, and can make the holes' density-of-states mass lighter.", "The remaining notes are on the crystal's structure and ground state.", "Nearly all the compounds of Ra from which the hull is built are copies of like elements' compounds, so a missing competing phase is likelier than usual.", "The gap in r²SCAN+rVV10 is typically 20 to 30% too narrow, by our tests.", "With spin–orbit coupling a gap in r²SCAN+rVV10 is usually too narrow, so it needn't be nearer the real one than the gap without."], "caution": "Some of these results are doubtful; see the notes after them.", "structure": {"cell": {"a": 4.707, "c": 11.534}, "sites": [["Ra", "1a", 0, 0, 0], ["Ra", "2d", "1/3", "2/3", 0.326], ["Se", "1b", 0, 0, 0.5], ["S", "2d", "1/3", "2/3", 0.837]], "relaxed_in": "r²SCAN+rVV10", "starting_structure": "a guess, made by putting other elements into another crystal's structure, with its cell estimated from like compounds, by learned potentials and a fit to DFT's volumes"}, "values": {"electron_mass_mₑ": 0.45, "electron_density_of_states_mass_mₑ": 1.1, "effective_density_of_conduction_states_at_300_K_per_cm3": 2.8e+19, "conduction_bottom_at": "M", "distance_to_the_next_conduction_band_eV": 1.34, "hole_mass_mₑ": 1.3, "hole_masses_by_direction_mₑ": {"in the ab plane": 1.3, "along c": 1.4}, "hole_density_of_states_mass_mₑ": 4.2, "effective_density_of_valence_states_at_300_K_per_cm3": 2.2e+20, "valence_top_at": "Γ", "distance_to_the_next_valence_band_eV": 0.0}, "ground_state": {"method": "r²SCAN+rVV10", "program": "dft", "energy_above_hull_meV_per_atom": 3, "magnetic_order": "none"}, "notes_on_the_results": {"notes": ["Two bands meet at the valence top, to within 5 meV.", "With spin–orbit coupling the valence top is at M, so the holes' masses may differ from these."]}, "run_times": {"this_property": ["r²SCAN+rVV10 single point with band energies (6 atoms, 50 k-points, bands at 31 k-points): 26 s on 4 vCPUs (Intel Xeon).", "r²SCAN+rVV10 single point with band energies, 5 runs (6 atoms, 50 k-points): from 16 s (bands at 259 k-points) to 26 s (bands at 261 k-points) on 16 vCPUs (Intel Xeon), summing to 1.7 min.", "BoltzTraP2, band interpolation and Boltzmann transport (6 atoms, 6 bands, 722 irreducible k-points): 21 s on 4 vCPUs (AMD EPYC).", "Together these used 31 vCPU-minutes."]}}